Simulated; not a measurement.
{"material": "I4/mcm Ta₂Ni(110) on Aea2 Si₂CN₄(100)", "family": "metals on semiconductors and insulators", "design": {"substrate": "Si2CN4", "film": "Ta2Ni", "fit": 1}, "method": "One abrupt interface between two stoichiometric slabs in vacuum, at 0 K, with the film strained to the substrate. Indices are on the axes of each space group's standard setting. Each crystal was relaxed beforehand in r²SCAN+rVV10 in VASP. The learned potential PET-MAD ranked its faces and endings, and with D3 chose the arrangement, and but for magnetic metals and some other magnets set the film's thinning and inner displacements and each slab's far face, which DFT holds as they are. r²SCAN+rVV10 in our DFT code (PAW, 480 eV, dipole correction) relaxed up to 6 Å on each side of the interface, and the same atoms of each slab alone, for up to three pairs of endings. The values are those of the pair with the highest work of separation less the cost of its two cuts, which is the potential's less what the bare slabs gain in DFT. Band edges are those of the unstrained bulk crystals in HSE06, plus any spin–orbit shift from r²SCAN in VASP, lined up by the atoms' potentials in each slab's middle, and followed to the interface along any field there.", "check_against_measurements": {"summary": "The barriers were compared with published measurements on 249 pairs, whatever face was measured and with a pair's two barriers related by its measured gap, and were 0.45 eV off for electrons and 0.53 for holes (root mean square), with the largest misses on wide gaps. Their differences between two substrates under one metal beat predicting none, though for electrons only narrowly without the gaps of over 5 eV, but those between two metals on one substrate didn't: they were 0.44 eV off against 0.38, though 70% of those measured at 0.2 eV or more had the right sign. The works were compared with those of 62 pairs, mostly from liquid drops on ceramics or glass and then raised by 28% (the median by which the solid metals' calculated surface energies exceed their liquids' measured surface tensions), and were 0.76 J/m² too high on average, most of all on nitrides, SiC and diamond, and their differences were worse than predicting none (1.04 against 0.54 J/m²). The dipole is unchecked. Where two metals' barriers were calculated to differ by 0.65 eV or more, the measured difference was typically a third of that, so a ranking of metals is the calculation's, and may not hold in real contacts. The 25 electron barriers that were calculated at 0.6 eV or less, with 1.5 eV or more for holes, were 0.5 eV too low on average. About a fifth of the library was added after this comparison: most of its magnets, ordered alloys and semimetals, every crystal of over 24 atoms, and those with Pr, Nd or a noble gas. Eleven electron barriers with those metals, seven of them Cr's, were then 0.77 eV off, or 0.43 without Cr on BN, which was 2.2 eV too low. Three more were stopped unfinished.", "properties": {"electron barrier": {"bar": "missed, with an error in a change of substrate of 0.63 eV, against a bar of 0.40 and 1.31 for predicting no change", "least_change_taken_as_resolved": "0.65 eV"}, "hole barrier": {"bar": "missed, with an error in a change of substrate of 0.80 eV, against a bar of 0.40 and 1.71 for predicting no change", "least_change_taken_as_resolved": "0.8 eV"}}, "failed": {"a barrier's change between two metals on one substrate": "an error of 0.44 eV, against a bar of 0.40 and 0.38 for predicting no change", "work of separation": "an error in a change of 1.04 J/m², against a bar of 0.45 and 0.54 for predicting no change"}}, "known_limit": "Against measurements of liquid metals on crystals with a gap, this method's works of separation did worse than predicting no change. They are those of ideal, clean faces, and can be many times the measured ones, above all on diamond, SiC and nitrides. Our DFT code often warns that a k-mesh, which is shifted off Γ, lacks the crystal's symmetry. For 107 bulk crystals with that warning, the HSE06 gaps were within 0.1 eV of VASP's. Its effect on the slabs is untested.", "warnings": ["Nothing tests how far the two crystals would react in time, or whether this interface could be grown. Other faces, endings or oxygen contents can give very different values."], "substrate": {"formula": "Si2CN4", "space_group": "Aea2", "lattice_lengths_A": [5.447, 13.937, 4.835], "face": "(100)", "cells_in_the_ending": 1, "outer_planes_before_relaxing": "SiN, CN₂ at 0.7 Å, SiN at 1.3 Å, SiN at 2.8 Å", "on_the_relaxed_bare_face": "each element's outermost atom lies at a depth of 0.0 Å for N, 0.4 Å for C and 0.5 Å for Si", "hse06_gap_eV": 5.77, "r2scan_rvv10_gap_without_spin_orbit_coupling_eV": 4.9, "spin_orbit_coupling_included": false, "bare_ionisation_energy_eV": 7.69, "bare_electron_affinity_eV": 1.92}, "film": {"formula": "Ta2Ni", "space_group": "I4/mcm", "lattice_lengths_A": [6.167, 6.167, 4.831], "face": "(110)", "cells_in_the_ending": 1, "outer_planes_before_relaxing": "Ta₂, Ta at 1.4 Å, Ni₂ at 2.2 Å, Ta at 3.0 Å", "on_the_relaxed_bare_face": "each element's outermost atom lies at a depth of 0.0 Å for Ta and 2.1 Å for Ni", "note": "The lattice lengths are the unstrained crystal's, and the bare levels the strained film's.", "bare_work_function_eV": 4.03}, "fit": "5 cells of Ta₂Ni(110) on 3 of Si₂CN₄(100), with [1-11] along [001], in 101.1 Å² and 237 atoms; the film is strained by +0.0% and −4.0% in the plane and +2.7% along its normal", "values": {"electron_barrier_eV": 3.18, "hole_barrier_eV": 2.59, "work_of_separation_J_per_m2": 2.6, "shortest_distance_across_A": 2.06, "interface_dipole_eV": -1.07}, "standard_errors": {}, "definitions": {"electron_barrier_eV": "The substrate's conduction edge less the Fermi level.", "hole_barrier_eV": "The Fermi level less the substrate's valence edge.", "work_of_separation_J_per_m2": "The energy to part the interface into two relaxed slabs, with the film still strained.", "shortest_distance_across_A": "The shortest distance between an atom of the substrate and one of the film.", "interface_dipole_eV": "How far joining raises the film's levels against the substrate's, from where a common vacuum level puts them."}, "search": ["the learned potential PET-MAD, with D3's dispersion, relaxed 48 placings of 3 pairs of endings, and has a work of separation of 2.74 J/m² for this one", "Si₂CN₄ ends, before relaxing and in one cell of its face, in SiN, CN₂ at 0.7 Å, SiN at 1.3 Å, SiN at 2.8 Å", "Ta₂Ni ends, before relaxing and in one cell of its face, in Ta₂, Ta at 1.4 Å, Ni₂ at 2.2 Å, Ta at 3.0 Å"], "other_endings": ["in the same DFT with Ta₂Ni ending in Ta, Ni₂ at 0.8 Å, Ta at 1.6 Å, Ta₂ at 3.0 Å, which ranks 0.61 J/m² behind: electron barrier 2.77 eV, hole barrier 2.99 eV, dipole −0.70 eV and work of separation 2.00 J/m², with a bare work function of 3.99 eV for Ta₂Ni and Ta–N nearest across (its joined cell's furthest atom, of N, moved 1.01 Å)", "in the same DFT with Ta₂Ni ending in Ni₂, Ta at 0.8 Å, Ta₂ at 2.2 Å, which ranks 0.76 J/m² behind: electron barrier 3.11 eV, hole barrier 2.65 eV, dipole −0.57 eV and work of separation 2.00 J/m², with a bare work function of 4.47 eV for Ta₂Ni and Ni–N nearest across (its joined cell's furthest atom, of N, moved 0.86 Å)"], "bonding": "shortest distance across 2.06 Å (Ta–N, the film's atom first); contacts within 1.17 times their covalent radii and 0.7 Å of both atoms' shortest: Ta–N 11.9 per nm² at 2.06–2.43 Å, Ta–C 4.0 per nm² at 2.20–2.32 Å, Ta–Si 7.9 per nm² at 2.51–3.28 Å", "structure": {"cell_A": [[4.835, 0.0, 0.0], [-2.418, 20.905, 0.0], [0.0, 0.0, 44.8]], "symbols": "N Si N C N Si N N Si N C N Si N N Si N C N Si N N Si N C N Si N N Si N C N Si N N Si N C N Si N N Si N C N Si N N Si N C N Si N N Si N C N Si N N Si N C N Si N N Si N C N Si N N Si N C N Si N N Si N C N Si N N Si N C N Si N N Si N C N Si N N Si N C N Si N N Si N C N Si N N Si N C N Si N N Si N C N Si N N Si N C N Si N N Si N C N Si N Ta Ni Ni Ta Ta Ta Ta Ni Ni Ta Ta Ta Ta Ni Ni Ta Ta Ta Ta Ni Ni Ta Ta Ta Ta Ni Ni Ta Ta Ta Ta Ni Ni Ta Ta Ta Ta Ni Ni Ta Ta Ta Ta Ni Ni Ta Ta Ta Ta Ni Ni Ta Ta Ta Ta Ni Ni Ta Ta Ta Ta Ni Ni Ta Ta Ta Ta Ni Ni Ta Ta Ta Ta Ni Ni Ta Ta Ta Ta Ni Ni Ta Ta Ta Ta Ni Ni Ta Ta Ta", "substrate_atoms": 147, "positions_from_the_learned_potential_A": [[-0.73, 16.62, 7.02], [2.61, 16.27, 7.52], [1.89, 14.77, 7.45], [2.13, 13.57, 7.48], [-0.15, 19.36, 7.51], [-0.02, 17.73, 8.04], [1.66, 17.43, 8.32], [-0.74, 17.68, 9.66], [2.42, 18.04, 9.77], [2.15, 19.7, 9.96], [-0.22, 13.9, 10.26], [-0.23, 15.07, 10.54], [0.0, 16.72, 10.88], [1.67, 17.13, 11.04], [-0.74, 17.1, 12.39], [2.42, 16.75, 12.55], [2.14, 15.13, 12.93], [2.18, 13.94, 13.07], [-0.27, 19.71, 13.22], [0.01, 18.09, 13.6], [1.68, 17.74, 13.75], [-0.74, 17.74, 15.12], [2.42, 18.09, 15.27], [2.14, 19.71, 15.66], [-0.24, 13.94, 15.8], [-0.27, 15.13, 15.94], [0.01, 16.75, 16.32], [1.68, 17.1, 16.48], [-0.74, 17.1, 17.84], [2.42, 16.75, 18.0], [2.14, 15.13, 18.38], [2.18, 13.94, 18.52], [-0.27, 19.71, 18.66], [0.01, 18.09, 19.05], [1.68, 17.74, 19.2], [-0.8, 17.71, 20.56], [2.35, 18.04, 20.76], [2.09, 19.66, 21.24], [-0.33, 13.96, 21.28], [-0.56, 15.1, 21.64], [-0.16, 16.72, 21.79], [1.54, 16.95, 21.91], [-1.02, 17.18, 23.24], [2.23, 16.61, 23.46], [2.2, 15.06, 24.33], [2.66, 13.74, 24.27], [-0.33, 19.83, 24.11], [-0.37, 18.11, 24.5], [1.28, 17.45, 24.64], [4.1, 2.68, 7.02], [2.61, 2.33, 7.52], [1.89, 0.84, 7.45], [-0.29, 20.54, 7.48], [-0.15, 5.42, 7.51], [-0.02, 3.79, 8.04], [1.66, 3.5, 8.32], [4.1, 3.74, 9.66], [2.42, 4.1, 9.77], [2.15, 5.76, 9.96], [2.2, 20.87, 10.26], [4.61, 1.13, 10.54], [0.0, 2.79, 10.88], [1.67, 3.19, 11.04], [4.1, 3.17, 12.39], [2.42, 2.82, 12.55], [2.14, 1.2, 12.93], [2.18, 0.0, 13.07], [-0.27, 5.77, 13.22], [0.01, 4.15, 13.6], [1.68, 3.8, 13.75], [4.1, 3.8, 15.12], [2.42, 4.15, 15.27], [2.14, 5.77, 15.66], [4.59, 0.0, 15.8], [4.56, 1.2, 15.94], [0.01, 2.82, 16.32], [1.68, 3.17, 16.48], [4.1, 3.17, 17.84], [2.42, 2.82, 18.0], [2.14, 1.2, 18.38], [2.18, 0.0, 18.52], [-0.27, 5.77, 18.66], [0.01, 4.15, 19.05], [1.68, 3.8, 19.2], [4.13, 3.73, 20.58], [2.46, 4.14, 20.71], [2.22, 5.75, 21.15], [2.17, 20.85, 21.42], [4.6, 1.14, 21.63], [0.07, 2.8, 21.84], [1.75, 3.18, 21.97], [4.2, 3.32, 23.37], [2.51, 2.91, 23.49], [1.93, 1.35, 24.03], [1.81, 0.14, 24.51], [-0.12, 6.05, 24.6], [0.21, 4.32, 24.66], [1.87, 3.78, 24.85], [1.68, 9.65, 7.02], [0.19, 9.3, 7.52], [-0.53, 7.8, 7.45], [-0.29, 6.6, 7.48], [2.27, 12.39, 7.51], [2.4, 10.76, 8.04], [-0.75, 10.46, 8.32], [1.68, 10.71, 9.66], [0.0, 11.07, 9.77], [-0.27, 12.73, 9.96], [2.2, 6.93, 10.26], [2.19, 8.1, 10.54], [2.42, 9.76, 10.88], [-0.75, 10.16, 11.04], [1.68, 10.14, 12.39], [0.01, 9.78, 12.55], [-0.27, 8.16, 12.93], [-0.24, 6.97, 13.07], [2.14, 12.74, 13.22], [2.42, 11.12, 13.6], [-0.74, 10.77, 13.75], [1.68, 10.77, 15.12], [0.01, 11.12, 15.27], [-0.27, 12.74, 15.66], [2.18, 6.97, 15.8], [2.14, 8.16, 15.94], [2.42, 9.78, 16.32], [-0.74, 10.14, 16.48], [1.68, 10.14, 17.84], [0.01, 9.78, 18.0], [-0.27, 8.16, 18.38], [-0.24, 6.97, 18.52], [2.14, 12.74, 18.66], [2.42, 11.12, 19.05], [-0.74, 10.77, 19.2], [1.7, 10.79, 20.55], [0.05, 11.19, 20.65], [-0.17, 12.83, 20.94], [2.3, 6.95, 21.13], [2.32, 8.15, 21.07], [2.52, 9.73, 21.62], [-0.7, 10.24, 21.85], [1.81, 10.01, 23.17], [0.11, 9.73, 23.27], [-0.22, 8.04, 23.3], [0.25, 7.37, 24.25], [2.39, 12.82, 23.42], [2.63, 11.23, 24.06], [-0.51, 10.71, 24.56], [-0.07, 10.86, 37.78], [-1.28, 12.95, 37.29], [2.34, 10.86, 37.29], [1.13, 12.95, 36.36], [1.09, 10.19, 35.03], [-1.24, 11.53, 35.03], [1.14, 12.95, 33.64], [2.35, 10.86, 32.83], [-1.28, 12.95, 32.83], [-0.07, 10.86, 31.99], [2.3, 12.28, 30.61], [-0.03, 13.62, 30.61], [-0.12, 10.84, 29.18], [-1.3, 12.97, 28.4], [2.28, 10.85, 28.41], [1.1, 12.98, 27.47], [1.03, 10.21, 26.19], [-1.28, 11.48, 26.38], [2.35, 15.04, 37.78], [1.14, 17.13, 37.29], [-0.07, 15.04, 37.29], [-1.28, 17.13, 36.36], [-1.32, 14.37, 35.03], [1.17, 15.71, 35.03], [-1.28, 17.13, 33.64], [-0.07, 15.04, 32.83], [1.14, 17.13, 32.83], [2.35, 15.04, 31.99], [-0.1, 16.45, 30.61], [2.41, 17.79, 30.62], [2.37, 15.05, 29.19], [1.22, 17.12, 28.39], [-0.05, 15.05, 28.37], [-1.16, 17.14, 27.44], [-1.38, 14.39, 26.19], [1.14, 15.71, 26.12], [-0.07, 19.22, 37.78], [1.14, 0.4, 37.29], [2.34, 19.22, 37.29], [3.55, 0.4, 36.36], [1.09, 18.55, 35.03], [-1.24, 19.89, 35.03], [3.56, 0.41, 33.64], [2.35, 19.22, 32.83], [1.14, 0.41, 32.83], [-0.07, 19.22, 31.99], [2.34, 20.65, 30.62], [2.41, 1.07, 30.63], [0.01, 19.24, 29.21], [1.2, 0.43, 28.39], [2.47, 19.23, 28.47], [3.66, 0.43, 27.52], [1.42, 18.55, 26.37], [-0.98, 19.88, 26.32], [-0.07, 2.49, 37.78], [3.55, 4.58, 37.29], [2.34, 2.49, 37.29], [1.13, 4.59, 36.36], [1.09, 1.82, 35.03], [3.59, 3.17, 35.03], [1.14, 4.59, 33.64], [2.35, 2.5, 32.83], [3.56, 4.59, 32.83], [-0.07, 2.49, 31.99], [2.28, 3.91, 30.63], [-0.05, 5.26, 30.63], [-0.07, 2.48, 29.23], [3.5, 4.58, 28.46], [2.32, 2.48, 28.42], [1.05, 4.55, 27.56], [1.18, 1.78, 25.99], [3.55, 3.15, 26.43], [2.35, 6.68, 37.78], [1.14, 8.76, 37.29], [-0.07, 6.67, 37.29], [3.55, 8.77, 36.36], [3.51, 6.0, 35.03], [1.17, 7.35, 35.03], [3.56, 8.77, 33.64], [-0.07, 6.68, 32.83], [1.14, 8.77, 32.83], [2.35, 6.68, 31.99], [-0.14, 8.1, 30.61], [2.36, 9.43, 30.61], [2.29, 6.67, 29.2], [1.08, 8.76, 28.36], [-0.13, 6.66, 28.41], [3.48, 8.7, 27.46], [3.44, 5.93, 26.25], [1.1, 7.3, 26.23]], "relaxed_positions_A": [[-0.73, 16.62, 7.02], [2.61, 16.27, 7.52], [1.89, 14.77, 7.45], [2.13, 13.57, 7.48], [-0.15, 19.36, 7.51], [-0.02, 17.73, 8.04], [1.66, 17.43, 8.32], [-0.74, 17.68, 9.66], [2.42, 18.04, 9.77], [2.15, 19.7, 9.96], [-0.22, 13.9, 10.26], [-0.23, 15.07, 10.54], [0.0, 16.72, 10.88], [1.67, 17.13, 11.04], [-0.74, 17.1, 12.39], [2.42, 16.75, 12.55], [2.14, 15.13, 12.93], [2.18, 13.94, 13.07], [-0.27, 19.71, 13.22], [0.01, 18.09, 13.6], [1.68, 17.74, 13.75], [-0.74, 17.74, 15.12], [2.42, 18.09, 15.27], [2.14, 19.71, 15.66], [-0.24, 13.94, 15.8], [-0.27, 15.13, 15.94], [0.01, 16.75, 16.32], [1.68, 17.1, 16.48], [-0.74, 17.1, 17.84], [2.42, 16.75, 18.0], [2.14, 15.13, 18.38], [2.18, 13.94, 18.52], [-0.27, 19.71, 18.66], [0.01, 18.09, 19.05], [1.68, 17.74, 19.2], [-0.8, 17.72, 20.56], [2.35, 18.05, 20.76], [2.07, 19.67, 21.22], [-0.34, 13.97, 21.28], [-0.56, 15.11, 21.63], [-0.15, 16.73, 21.81], [1.55, 16.97, 21.93], [-1.0, 17.18, 23.27], [2.25, 16.6, 23.47], [2.24, 15.05, 24.34], [2.61, 13.71, 24.32], [-0.49, 19.83, 24.12], [-0.33, 18.11, 24.52], [1.31, 17.47, 24.65], [4.1, 2.68, 7.02], [2.61, 2.33, 7.52], [1.89, 0.84, 7.45], [-0.29, 20.54, 7.48], [-0.15, 5.42, 7.51], [-0.02, 3.79, 8.04], [1.66, 3.5, 8.32], [4.1, 3.74, 9.66], [2.42, 4.1, 9.77], [2.15, 5.76, 9.96], [2.2, 20.87, 10.26], [4.61, 1.13, 10.54], [0.0, 2.79, 10.88], [1.67, 3.19, 11.04], [4.1, 3.17, 12.39], [2.42, 2.82, 12.55], [2.14, 1.2, 12.93], [2.18, 0.0, 13.07], [-0.27, 5.77, 13.22], [0.01, 4.15, 13.6], [1.68, 3.8, 13.75], [4.1, 3.8, 15.12], [2.42, 4.15, 15.27], [2.14, 5.77, 15.66], [4.59, 0.0, 15.8], [4.56, 1.2, 15.94], [0.01, 2.82, 16.32], [1.68, 3.17, 16.48], [4.1, 3.17, 17.84], [2.42, 2.82, 18.0], [2.14, 1.2, 18.38], [2.18, 0.0, 18.52], [-0.27, 5.77, 18.66], [0.01, 4.15, 19.05], [1.68, 3.8, 19.2], [4.13, 3.74, 20.58], [2.46, 4.15, 20.72], [2.2, 5.76, 21.13], [2.16, 20.86, 21.4], [4.61, 1.15, 21.6], [0.06, 2.82, 21.84], [1.74, 3.19, 21.97], [4.19, 3.32, 23.37], [2.51, 2.91, 23.49], [1.96, 1.36, 24.04], [1.79, 0.16, 24.5], [-0.05, 6.05, 24.64], [0.2, 4.3, 24.69], [1.87, 3.77, 24.86], [1.68, 9.65, 7.02], [0.19, 9.3, 7.52], [-0.53, 7.8, 7.45], [-0.29, 6.6, 7.48], [2.27, 12.39, 7.51], [2.4, 10.76, 8.04], [-0.75, 10.46, 8.32], [1.68, 10.71, 9.66], [0.0, 11.07, 9.77], [-0.27, 12.73, 9.96], [2.2, 6.93, 10.26], [2.19, 8.1, 10.54], [2.42, 9.76, 10.88], [-0.75, 10.16, 11.04], [1.68, 10.14, 12.39], [0.01, 9.78, 12.55], [-0.27, 8.16, 12.93], [-0.24, 6.97, 13.07], [2.14, 12.74, 13.22], [2.42, 11.12, 13.6], [-0.74, 10.77, 13.75], [1.68, 10.77, 15.12], [0.01, 11.12, 15.27], [-0.27, 12.74, 15.66], [2.18, 6.97, 15.8], [2.14, 8.16, 15.94], [2.42, 9.78, 16.32], [-0.74, 10.14, 16.48], [1.68, 10.14, 17.84], [0.01, 9.78, 18.0], [-0.27, 8.16, 18.38], [-0.24, 6.97, 18.52], [2.14, 12.74, 18.66], [2.42, 11.12, 19.05], [-0.74, 10.77, 19.2], [1.7, 10.8, 20.54], [0.04, 11.19, 20.67], [-0.19, 12.84, 20.92], [2.28, 6.96, 21.1], [2.31, 8.17, 21.03], [2.51, 9.73, 21.62], [-0.71, 10.24, 21.86], [1.79, 9.99, 23.16], [0.09, 9.7, 23.28], [-0.26, 8.02, 23.31], [0.21, 7.37, 24.29], [2.4, 12.79, 23.45], [2.59, 11.19, 24.11], [-0.52, 10.66, 24.59], [-0.07, 10.84, 37.86], [-1.28, 12.93, 37.37], [2.34, 10.84, 37.38], [1.13, 12.93, 36.45], [1.09, 10.17, 35.11], [-1.25, 11.51, 35.11], [1.14, 12.93, 33.73], [2.34, 10.84, 32.91], [-1.28, 12.93, 32.91], [-0.07, 10.84, 32.08], [2.3, 12.26, 30.68], [-0.03, 13.6, 30.69], [-0.12, 10.83, 29.25], [-1.29, 12.94, 28.47], [2.29, 10.82, 28.47], [1.13, 12.95, 27.47], [1.0, 10.2, 26.22], [-1.27, 11.47, 26.41], [2.34, 15.02, 37.86], [1.13, 17.11, 37.37], [-0.08, 15.02, 37.38], [-1.28, 17.11, 36.45], [-1.33, 14.35, 35.11], [1.17, 15.7, 35.11], [-1.28, 17.11, 33.73], [-0.07, 15.02, 32.91], [1.14, 17.11, 32.91], [2.34, 15.02, 32.08], [-0.09, 16.44, 30.67], [2.42, 17.78, 30.69], [2.37, 15.01, 29.24], [1.21, 17.09, 28.48], [-0.03, 15.0, 28.44], [-1.18, 17.09, 27.51], [-1.36, 14.39, 26.25], [1.2, 15.69, 26.18], [-0.07, 19.2, 37.86], [1.13, 0.39, 37.37], [2.34, 19.2, 37.38], [3.55, 0.39, 36.45], [1.09, 18.53, 35.11], [-1.25, 19.88, 35.11], [3.55, 0.39, 33.73], [2.34, 19.2, 32.91], [1.14, 0.39, 32.91], [-0.07, 19.2, 32.08], [2.34, 20.65, 30.68], [2.4, 1.06, 30.68], [0.01, 19.21, 29.26], [1.19, 0.42, 28.41], [2.47, 19.21, 28.52], [3.63, 0.41, 27.52], [1.41, 18.52, 26.43], [-0.97, 19.86, 26.32], [-0.07, 2.48, 37.86], [3.55, 4.57, 37.37], [2.34, 2.48, 37.38], [1.13, 4.57, 36.45], [1.09, 1.81, 35.11], [3.59, 3.15, 35.11], [1.14, 4.57, 33.73], [2.34, 2.48, 32.91], [3.55, 4.57, 32.91], [-0.07, 2.48, 32.08], [2.28, 3.9, 30.7], [-0.05, 5.24, 30.69], [-0.09, 2.47, 29.27], [3.5, 4.58, 28.53], [2.3, 2.48, 28.48], [1.06, 4.55, 27.6], [1.19, 1.83, 26.0], [3.57, 3.12, 26.47], [2.34, 6.66, 37.86], [1.13, 8.75, 37.37], [-0.08, 6.66, 37.38], [3.55, 8.75, 36.45], [3.51, 5.99, 35.11], [1.17, 7.33, 35.11], [3.55, 8.75, 33.73], [-0.07, 6.66, 32.91], [1.14, 8.75, 32.91], [2.34, 6.66, 32.08], [-0.14, 8.08, 30.68], [2.35, 9.41, 30.67], [2.29, 6.67, 29.24], [1.1, 8.75, 28.43], [-0.13, 6.66, 28.48], [3.51, 8.69, 27.48], [3.45, 5.91, 26.31], [1.11, 7.28, 26.29]], "largest_force_eV_per_A": 0.224}, "run_times": ["structure search with the learned potential PET-MAD and D3 (237 atoms): 772 s on 16 vCPUs (Intel Xeon).", "r²SCAN+rVV10 potentials and edges of a bulk crystal in our DFT code (14 atoms): 5 s on 16 vCPUs (AMD EPYC).", "HSE06 band edges of a bulk crystal in our DFT code (14 atoms): 16 s on 16 vCPUs (AMD EPYC).", "r²SCAN+rVV10 relaxation of a slab in our DFT code, 7 runs (90 to 237 atoms): 138 to 1,908 s each on 16 vCPUs (AMD EPYC, Intel Xeon).", "r²SCAN+rVV10 single point of a slab in our DFT code, 3 runs (237 atoms): 254 to 326 s each on 60 vCPUs (AMD EPYC).", "r²SCAN+rVV10 single point of a slab in our DFT code, 4 runs (90 to 147 atoms): 160 to 196 s each on 16 vCPUs (AMD EPYC)."]}